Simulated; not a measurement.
{"formula": "KAlGe3O8", "space_group": "Cm", "property": "effective masses", "method": {"name": "r²SCAN without spin–orbit coupling or phonons, as the bare bands' conductivity masses, averaged over each edge's carriers at 300 K", "program": "The DFT code and BoltzTraP2 26.3.1", "known_error": "In our tests against HSE06 with spin–orbit coupling, r²SCAN's mean masses were 8% off for the electrons of 12 semiconductors and 13% off for the holes of nine, which were mostly too light."}, "notes": ["A carrier's mass is the harmonic mean over directions.", "The distance to the next band is the least at one k-point, among the states within 0.1 eV of the edge.", "The remaining notes are on the crystal's structure and ground state.", "The gap in r²SCAN is typically 20 to 30% too narrow, by our tests."], "structure": {"cell": {"a": 13.632, "b": 2.877, "c": 9.69, "beta": 134.52}, "sites": [["K", "2a", 0, 0, 0], ["Al", "2a", 0.1474, 0, 0.8161], ["Ge", "2a", 0.3331, 0, 0.4878], ["Ge", "2a", 0.6605, 0, 0.5206], ["Ge", "2a", 0.8413, 0, 0.1739], ["O", "2a", 0.0369, 0, 0.3772], ["O", "2a", 0.2941, 0, 0.6443], ["O", "2a", 0.3316, 0, 0.2943], ["O", "2a", 0.3481, 0, 0.0536], ["O", "2a", 0.6526, 0, 0.9534], ["O", "2a", 0.6616, 0, 0.707], ["O", "2a", 0.6981, 0, 0.3583], ["O", "2a", 0.954, 0, 0.6228]], "relaxed_in": "r²SCAN", "starting_structure": "a guess, made by putting other elements into another crystal's structure, and relaxing or resizing it with learned potentials"}, "values": {"electron_mass_mₑ": 0.38, "electron_masses_by_direction_mₑ": {"along b": 0.31, "at 12° from a": 0.4, "at 12° from the normal to the ab plane": 0.44}, "electron_density_of_states_mass_mₑ": 0.37, "effective_density_of_conduction_states_at_300_K_per_cm3": 5.7e+18, "conduction_bottom_at": "Γ", "distance_to_the_next_conduction_band_eV": 1.99, "hole_mass_mₑ": 2.4, "hole_masses_by_direction_mₑ": {"at 19° from a": 1.6, "along b": 3.0, "at 19° from the normal to the ab plane": 3.4}, "hole_density_of_states_mass_mₑ": 2.3, "effective_density_of_valence_states_at_300_K_per_cm3": 9e+19, "valence_top_at": "Γ", "distance_to_the_next_valence_band_eV": 0.27}, "ground_state": {"method": "r²SCAN", "program": "dft", "energy_above_hull_meV_per_atom": 0, "magnetic_order": "none"}, "run_times": {"this_property": ["r²SCAN single point with band energies (13 atoms, 81 k-points, bands at 104 k-points): 13 s on 4 vCPUs (AMD EPYC).", "r²SCAN single point with band energies, 4 runs (13 atoms, 81 k-points): from 8 s to 22 s (both of those: bands at 320 k-points) on 16 vCPUs, summing to 52 s.", "BoltzTraP2, band interpolation and Boltzmann transport (13 atoms, 3 bands, 440 irreducible k-points): 4 s on 4 vCPUs (AMD EPYC).", "Together these used 15 vCPU-minutes."]}}